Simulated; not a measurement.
{"what": "One Ar atom of 15 eV hits a rearranged form of amorphous Al₂O₃ with F, along the normal, as an ion from a plasma would", "aimed_at": "a point 0.1 Å from the highest atom, which is F", "series": "Other records change one of the energy, the projectile, the angle, the aim and the surface.", "method": "Born–Oppenheimer dynamics on r²SCAN forces from plane-wave PAW DFT in VASP, at a cutoff of 400 eV, with the PAW files Al_GW, O_GW_new, H_GW, F_GW_new and Ar_GW, the Γ point, Gaussian smearing of 0.08 eV and no dipole correction. Our script moved the atoms by velocity Verlet, with a varying time step. The slab was relaxed in r²SCAN, to forces of 0.04 eV/Å, and starts at rest, with no thermal or zero-point motion. The Ar arrives as a neutral atom with 15 eV far from the surface, and stands for an ion that has been neutralised on its way in. The atoms at the slab's back are on weak springs, with friction and a mass of at least 16 daltons, so that they take up the shock as a deep solid would. Atoms over 6.0 Å to the side of the first contact have a weaker friction, which takes up what would have spread sideways, unless the projectile has touched them or they're off their sites. Spin-polarised states are tried as atoms come loose. They're also tried every 70 steps while a bond is broken. If a trial's state is lower, and the atom or group that gains the moment is loose, that gets the difference back as motion, having been pulled back by too high a state. Otherwise the difference is lost. Whatever comes clear of the slab is taken out of the cell, and its energy is corrected for the rest of its way by calculating it and the slab apart. The run ends 60 fs after the last atom had 1 eV or was on its way out, or at a limit of time or steps. It goes on for up to 510 fs after the hardest collision while a halogen, or a projectile heavier than He, is driven in and most of the energy is potential, since it may then rebound. If a bond has changed, an atom other than H is over 2 Å from its place, or the slab has gained or lost an atom, it's then relaxed with its back held, which is a sudden quench.", "surface": "The slab was cut from a glass that the learned potential PET-MAD-S 1.6 quenched from the melt, and that r²SCAN+rVV10 relaxed to zero stress. Its lower part is held, and carries three split water molecules. That potential placed the water, and annealed the slab, and r²SCAN+rVV10 then chose among several forms. The top's F atoms took the places of the hydroxyls from four split water molecules. This is one patch of 1.1 nm² of one glass, whose sites differ from each other and from other patches'. All that, and any count in its name, describes the surface as it was first made. A further search with nothing added, on learned potentials and then in DFT, found a rearranged form, which is the start here. Its energy against the first, in eV a cell, is -1.16 in r²SCAN+rVV10, -1.45 in RPBE and -1.20 in rev-vdW-DF2. Back bonds broken: 5 Al–O and 3 Al–F. New ones: 3 Al–F and 3 Al–O. Some F has gone into the slab, down to 3.6 Å under its top cation. A real surface needn't have this form. For this impact it was repeated sideways, to 2 times the area. The cell is Al₇₂O₁₀₆F₁₆H₁₂, over 222 Å², and 11.4 Å thick. Here only 60 atoms count as its back, and the rest are free.", "known_errors": "This is one trajectory, and no yield or mean. The first collision changes smoothly with the aim and the energy, but what leaves and what damage stays can change wholly with a shift of a few tenths of an Å, as a real surface's vibrations would bring. The surface is undamaged, where one under a plasma is soon disordered. The electrons stay in their ground state, so an ion's neutralisation energy and any heating of the electrons are left out. Along the part of its path that lies no more than 1 Å outside the slab, Lindhard and Scharff's formula puts the projectile's loss to them at 0.2 eV (2% of its energy), which is only a rough guide for so slow an atom, and ignores the slab's gap, which should lessen it. The usual cells' sizes and frictions were tested with the learned potential NEP89 and a ZBL repulsion, on 780 impacts of Ar at 25 to 75 eV on 13 surfaces, against cells of about 800 to 1,500 atoms, which for the amorphous ones were wider but no deeper. The projectile's fate was the same in 97%, and the energy that it kept differed by a mean 0.4% of the impact's. Where either cell lost an atom off its top, both lost as many in about 70%. The counts of broken bonds differed by 28% of their mean. This sort of impact hasn't been checked against measurements.", "doubts": ["Some of these results are doubtful; see the notes after them."], "depths": "Depths count down from the host's top, which is the highest atom of its own elements in the slab at rest, outside any loose molecule, and are negative above that. Bonds are judged by distance.", "first_atoms_near_the_line_of_flight_in_r²SCAN": [{"atom": "F", "depth_Å": -1.32, "off_the_line_by_Å": 0.07, "bonded_to": "1 Al", "its_shortest_bond_Å": 1.64, "Bader_charge_e": -0.85}, {"atom": "Al", "depth_Å": 0.03, "off_the_line_by_Å": 0.98, "bonded_to": "3 O and 1 F", "its_shortest_bond_Å": 1.64, "Bader_charge_e": 2.48}, {"atom": "O", "depth_Å": 0.72, "off_the_line_by_Å": 1.9, "bonded_to": "3 Al", "its_shortest_bond_Å": 1.74, "Bader_charge_e": -1.63}, {"atom": "O", "depth_Å": 1.09, "off_the_line_by_Å": 1.57, "bonded_to": "3 Al", "its_shortest_bond_Å": 1.83, "Bader_charge_e": -1.65}], "outcome_in_r²SCAN": "The Ar is reflected, and keeps 0.31 eV (2.0% of its energy). Nothing else leaves within 452 fs. Once relaxed, atoms of the slab that have moved by over 1 Å: 1 Al and 1 F (the deepest began level with the host's top). The furthest move is 2.74 Å. Bonds between its remaining atoms that are broken: 2 Al–F. New ones: 2 Al–F (1.70 to 1.80 Å).", "the_trajectory_in_r²SCAN": {"fs": 452, "steps": 169, "the_projectile's_greatest_depth_Å": -0.76, "its_closest_approaches_Å": {"Al": 2.88, "F": 1.68, "O": 2.68}, "what_came_clear": [{"what": "Ar", "through": "the top", "clear_after_fs": 392, "kinetic_energy_far_away_eV": 0.31, "degrees_from_the_normal": 49, "turned_by_degrees": 131, "cost_of_the_rest_of_its_way_when_taken_out_eV": 0.03}], "greatest_kinetic_energy_of_one_of_the_slab's_atoms_eV": {"Al": {"in_the_trajectory": 2.34, "from_a_head-on_collision_of_two_free_atoms": 14.44}, "O": {"in_the_trajectory": 0.82, "from_a_head-on_collision_of_two_free_atoms": 12.25}, "F": {"in_the_trajectory": 8.91, "from_a_head-on_collision_of_two_free_atoms": 13.11}}, "where_the_energy_is_at_the_end_eV": {"the_motion_of_all_that_left": 0.31, "the_motion_of_all_that_stayed": 3.41, "potential_energy": 4.65, "taken_up_by_friction": 7.2, "lost_by_the_total's_error": -0.58}, "some_steps": {"columns": ["fs", "the projectile's depth, Å", "its kinetic energy, eV", "its nearest atom, Å", "the slab's kinetic energy, eV", "the potential energy, eV"], "rows": [[1.3, -4.56, 15.01, "F 3.24", 0.0, -0.02], [8.9, -3.91, 14.86, "F 2.59", 0.0, 0.13], [16.7, -3.26, 12.98, "F 1.98", 0.11, 1.87], [24.0, -2.76, 6.12, "F 1.68", 2.72, 6.17], [28.0, -2.58, 2.71, "F 1.75", 6.25, 6.03], [63.1, -1.95, 0.51, "O 3.28", 8.99, 5.44], [105.2, -1.34, 0.38, "O 3.08", 5.43, 8.97], [147.1, -0.9, 0.17, "O 2.91", 6.58, 7.39], [188.8, -0.76, 0.14, "O 2.70", 5.25, 7.96], [229.9, -0.95, 0.28, "F 3.06", 5.18, 6.96], [313.9, -1.66, 0.35, "F 3.43", 4.93, 5.41], [355.9, -2.04, 0.35, "O 3.60", 4.42, 5.16], [397.9, null, null, null, 3.69, 5.22], [439.9, null, null, null, 3.31, 4.95]]}}, "the_hardest_collision": {"about": "The step with the greatest force on the projectile, before anything had left. Its potential energy counts from the slab at rest and the projectile far away, and is a single point in each method on r²SCAN's structures.", "fs": 24.0, "depth_Å": -2.76, "nearest_atom": "F", "distance_Å": 1.68, "r²SCAN_force_eV_per_Å": 19.9, "the_projectile's_kinetic_energy_eV": 6.12, "potential_energy_eV": {"r²SCAN": 6.16, "r²SCAN+rVV10": 6.09, "PBEsol": 5.83, "RPBE": 6.45}, "the_methods'_spread": "0.62 eV, which is 4% of the impact's energy"}, "afterwards": {"about": "The slab was relaxed in r²SCAN to forces of 0.07 eV/Å, which can leave a few tenths of an eV of strain. The lasting energy is that of this slab, and of each atom or group that was taken out, relaxed and at rest, over the untouched slab's and the free projectile's. The other methods' are single points on r²SCAN's structures.", "lasting_energy_eV (negative is downhill)": {"r²SCAN": 1.36, "r²SCAN+rVV10": 1.34, "PBEsol": 1.26, "RPBE": 1.25}, "methods_on_its_sign": "they agree", "starting_places_with_no_like_atom_within_1_Å": "1 Al and 1 F", "the_furthest_moves_of_over_1_Å": ["F from -0.04 -0.06 1.32 to 1.81 -1.22 -0.34", "Al from -0.97 -0.06 -0.03 to -1.42 -0.06 -1.03"]}, "starting_structure": {"about": "36 atoms at and beneath the first contact, relaxed in r²SCAN. All places are in Cartesian Å, with x and y from the aim, and z from the host's top. The line of flight crosses x = y = 0 at z = 1.35.", "cell": [[10.29, 10.699, 0.0], [-10.437, 10.699, 0.0], [0.0, 0.0, 25.4]], "r²SCAN_gap_on_these_k-points_eV": 4.71, "atoms": ["F -0.04 -0.06 1.32", "F -4.85 0.45 1.28", "F -1.51 -3.38 0.71", "O -2.63 -0.76 0.00", "Al -0.97 -0.06 -0.03", "Al -4.09 0.25 -0.18", "F -1.02 4.07 -0.18", "Al -2.00 -2.39 -0.52", "O -1.12 1.53 -0.72", "O -3.79 1.91 -0.84", "Al -2.26 2.93 -0.97", "O -0.50 -1.49 -1.09", "O -5.02 -0.86 -1.27", "O 5.34 -0.86 -1.27", "O -3.35 -3.33 -1.28", "O 3.79 1.45 -1.32", "O 1.06 2.91 -1.50", "Al 0.06 4.42 -1.61", "Al 2.78 2.77 -1.72", "F 0.95 0.39 -1.94", "O -1.04 -4.73 -2.01", "Al 4.02 -0.05 -2.14", "Al 0.93 -1.41 -2.23", "Al -0.16 1.75 -2.27", "O 1.38 -3.13 -2.45", "O 2.78 -1.21 -2.54", "O -1.26 3.28 -2.53", "F -1.64 0.59 -2.94", "Al 0.18 -4.15 -3.15", "Al 3.09 -2.90 -3.32", "O 2.91 3.03 -3.49", "O -2.67 -2.12 -3.55", "O 0.01 -1.26 -3.78", "Al -1.69 -0.82 -3.98", "O 0.22 1.99 -4.11", "Al -1.02 3.30 -4.34"]}, "notes_on_the_results": {"doubts": ["The total energy rose by up to 0.58 eV (4% of the impact's energy)."]}, "run_times": ["r²SCAN relaxation in VASP (206 atoms): 4,001 s on 32 vCPUs (AMD EPYC).", "single points of a free atom or molecule in VASP, in several spin states (r²SCAN) (1 atoms): 32 s on 16 vCPUs (AMD EPYC).", "a leg of a r²SCAN trajectory in VASP, 4 runs (207 atoms): 3,137 to 7,432 s each on 32 vCPUs (AMD EPYC, Intel Xeon).", "r²SCAN relaxation in VASP, after an impact (206 atoms): 4,052 s on 32 vCPUs (AMD EPYC).", "single points in VASP (r²SCAN, r²SCAN+rVV10, PBEsol, RPBE), 3 runs (206 to 207 atoms): 624 to 804 s each on 32 vCPUs (AMD EPYC, Intel Xeon).", "single points of a free atom or molecule in VASP, in several spin states (r²SCAN, r²SCAN+rVV10, PBEsol, RPBE) (1 atoms): 54 s on 16 vCPUs (AMD EPYC).", "r²SCAN single point in VASP, with Bader's charges by critic2 (206 atoms): 301 s on 32 vCPUs (AMD EPYC)."]}